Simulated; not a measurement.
{"material": "R-3m LiPb(11-20) on I-42d AgAlTe₂(110)", "family": "metals on semiconductors and insulators", "design": {"substrate": "AgAlTe2", "film": "LiPb", "fit": 1}, "method": "One abrupt interface between two stoichiometric slabs in vacuum, at 0 K, with the film strained to the substrate. Indices are on the axes of each space group's standard setting. Each crystal was relaxed beforehand in r²SCAN+rVV10 in VASP. The learned potential PET-MAD ranked its faces and endings, and with D3 chose the arrangement, and but for magnetic metals and some other magnets set the film's thinning and inner displacements and each slab's far face, which DFT holds as they are. r²SCAN+rVV10 in our DFT code (PAW, 480 eV, dipole correction) relaxed up to 6 Å on each side of the interface, and the same atoms of each slab alone, for up to three pairs of endings. The values are those of the pair with the highest work of separation less the cost of its two cuts, which is the potential's less what the bare slabs gain in DFT. Band edges are those of the unstrained bulk crystals in HSE06, plus any spin–orbit shift from r²SCAN in VASP, lined up by the atoms' potentials in each slab's middle, and followed to the interface along any field there.", "check_against_measurements": {"summary": "The barriers were compared with published measurements on 249 pairs, whatever face was measured and with a pair's two barriers related by its measured gap, and were 0.45 eV off for electrons and 0.53 for holes (root mean square), with the largest misses on wide gaps. Their differences between two substrates under one metal beat predicting none, though for electrons only narrowly without the gaps of over 5 eV, but those between two metals on one substrate didn't: they were 0.44 eV off against 0.38, though 70% of those measured at 0.2 eV or more had the right sign. The works were compared with those of 62 pairs, mostly from liquid drops on ceramics or glass and then raised by 28% (the median by which the solid metals' calculated surface energies exceed their liquids' measured surface tensions), and were 0.76 J/m² too high on average, most of all on nitrides, SiC and diamond, and their differences were worse than predicting none (1.04 against 0.54 J/m²). The dipole is unchecked. Where two metals' barriers were calculated to differ by 0.65 eV or more, the measured difference was typically a third of that, so a ranking of metals is the calculation's, and may not hold in real contacts. The 25 electron barriers that were calculated at 0.6 eV or less, with 1.5 eV or more for holes, were 0.5 eV too low on average. About a fifth of the library was added after this comparison: most of its magnets, ordered alloys and semimetals, every crystal of over 24 atoms, and those with Pr, Nd or a noble gas. Eleven electron barriers with those metals, seven of them Cr's, were then 0.77 eV off, or 0.43 without Cr on BN, which was 2.2 eV too low. Three more were stopped unfinished.", "properties": {"electron barrier": {"bar": "missed, with an error in a change of substrate of 0.63 eV, against a bar of 0.40 and 1.31 for predicting no change", "least_change_taken_as_resolved": "0.65 eV"}, "hole barrier": {"bar": "missed, with an error in a change of substrate of 0.80 eV, against a bar of 0.40 and 1.71 for predicting no change", "least_change_taken_as_resolved": "0.8 eV"}}, "failed": {"a barrier's change between two metals on one substrate": "an error of 0.44 eV, against a bar of 0.40 and 0.38 for predicting no change", "work of separation": "an error in a change of 1.04 J/m², against a bar of 0.45 and 0.54 for predicting no change"}}, "known_limit": "Against measurements of liquid metals on crystals with a gap, this method's works of separation did worse than predicting no change. They are those of ideal, clean faces, and can be many times the measured ones, above all on diamond, SiC and nitrides. Our DFT code often warns that a k-mesh, which is shifted off Γ, lacks the crystal's symmetry. For 107 bulk crystals with that warning, the HSE06 gaps were within 0.1 eV of VASP's. Its effect on the slabs is untested.", "warnings": ["Nothing tests how far the two crystals would react in time, or whether this interface could be grown. Other faces, endings or oxygen contents can give very different values."], "caution": "Some of these results are doubtful; see the notes after them.", "substrate": {"formula": "AgAlTe2", "space_group": "I-42d", "lattice_lengths_A": [6.338, 6.338, 12.03], "face": "(110)", "cells_in_the_ending": 1, "outer_planes_before_relaxing": "AgAlTe₂, AgAlTe₂ at 2.3 Å", "on_the_relaxed_bare_face": "each element's outermost atom lies at a depth of 0.0 Å for Te, 1.2 Å for Al and 1.3 Å for Ag", "hse06_gap_eV": 1.96, "r2scan_rvv10_gap_without_spin_orbit_coupling_eV": 1.71, "spin_orbit_coupling_included": true, "bare_ionisation_energy_eV": 5.51, "bare_electron_affinity_eV": 3.55}, "film": {"formula": "LiPb", "space_group": "R-3m", "lattice_lengths_A": [4.973, 4.973, 6.115], "face": "(11-20)", "cells_in_the_ending": 1, "outer_planes_before_relaxing": "LiPb, LiPb at 2.5 Å", "on_the_relaxed_bare_face": "each element's outermost atom lies at a depth of 0.0 Å for Li and 0.1 Å for Pb", "note": "The lattice lengths are the unstrained crystal's, and the bare levels the strained film's.", "bare_work_function_eV": 3.84}, "fit": "6 cells of LiPb(11-20) on 2 of AgAlTe₂(110), with [1-10-4] along [1-10], in 107.8 Å² and 132 atoms; the film is strained by +3.7% and −1.3% in the plane and −1.3% along its normal", "values": {"electron_barrier_eV": 1.01, "hole_barrier_eV": 0.95, "work_of_separation_J_per_m2": 0.58, "shortest_distance_across_A": 2.73, "interface_dipole_eV": -0.72}, "standard_errors": {}, "definitions": {"electron_barrier_eV": "The substrate's conduction edge less the Fermi level.", "hole_barrier_eV": "The Fermi level less the substrate's valence edge.", "work_of_separation_J_per_m2": "The energy to part the interface into two relaxed slabs, with the film still strained.", "shortest_distance_across_A": "The shortest distance between an atom of the substrate and one of the film.", "interface_dipole_eV": "How far joining raises the film's levels against the substrate's, from where a common vacuum level puts them."}, "search": ["the learned potential PET-MAD, with D3's dispersion, relaxed 32 placings, and has a work of separation of 0.69 J/m² for this one", "AgAlTe₂ ends, before relaxing and in one cell of its face, in AgAlTe₂, AgAlTe₂ at 2.3 Å", "LiPb ends, before relaxing and in one cell of its face, in LiPb, LiPb at 2.5 Å"], "other_endings": [], "bonding": "shortest distance across 2.73 Å (Li–Te, the film's atom first); contacts within 1.17 times their covalent radii and 0.7 Å of both atoms' shortest: Li–Te 5.6 per nm² at 2.73–3.04 Å, Pb–Al 1.9 per nm² at 2.80–2.81 Å, Li–Ag 3.7 per nm² at 2.81–3.16 Å, Pb–Ag 2.8 per nm² at 2.85–3.10 Å, Pb–Te 0.9 per nm² at 3.09 Å", "structure": {"cell_A": [[5.355, 7.187, 0.0], [-9.647, 7.187, 0.0], [0.0, 0.0, 44.8]], "symbols": "Te Ag Al Te Te Ag Al Te Te Ag Al Te Te Ag Al Te Te Ag Al Te Te Ag Al Te Te Ag Al Te Te Ag Al Te Te Ag Al Te Te Ag Al Te Te Ag Al Te Te Ag Al Te Te Ag Al Te Te Ag Al Te Te Ag Al Te Te Ag Al Te Te Ag Al Te Te Ag Al Te Li Pb Li Pb Li Pb Li Pb Li Pb Li Pb Li Pb Li Pb Li Pb Li Pb Li Pb Li Pb Li Pb Li Pb Li Pb Li Pb Li Pb Li Pb Li Pb Li Pb Li Pb Li Pb Li Pb Li Pb Li Pb Li Pb Li Pb Li Pb Li Pb Li Pb", "substrate_atoms": 72, "positions_from_the_learned_potential_A": [[0.2, 2.84, 6.99], [-0.34, 0.5, 8.26], [2.14, 3.8, 8.25], [2.62, 6.29, 7.64], [-5.67, 9.89, 9.73], [-0.66, 3.46, 9.54], [-5.91, 7.27, 9.82], [-0.85, 6.29, 9.96], [2.86, 6.36, 11.95], [-6.97, 10.78, 12.04], [0.0, 0.0, 12.04], [0.08, 2.62, 12.13], [-0.99, 6.22, 14.19], [-5.9, 7.19, 14.28], [-1.07, 3.59, 14.28], [-5.71, 9.96, 14.38], [0.19, 2.77, 16.43], [0.0, 0.0, 16.52], [-6.97, 10.78, 16.52], [2.76, 6.22, 16.62], [-5.82, 9.81, 18.67], [-1.07, 3.59, 18.77], [-5.9, 7.19, 18.77], [-0.89, 6.36, 18.86], [2.85, 6.37, 20.91], [2.61, 3.61, 20.95], [5.34, 7.19, 21.0], [0.03, 2.62, 21.11], [-1.02, 6.22, 23.22], [-5.99, 7.24, 22.97], [-1.13, 3.59, 23.25], [-5.74, 9.97, 23.28], [0.31, 2.71, 25.27], [-9.2, 6.98, 25.78], [-6.84, 10.79, 25.52], [2.85, 6.23, 25.62], [-1.94, 10.03, 6.99], [-2.49, 7.69, 8.26], [-0.0, 10.99, 8.25], [-4.88, 6.29, 7.64], [-3.52, 2.7, 9.73], [-2.8, 10.65, 9.54], [1.59, 7.27, 9.82], [-8.35, 6.29, 9.96], [-4.64, 6.36, 11.95], [0.53, 10.78, 12.04], [-2.15, 7.19, 12.04], [-2.07, 9.81, 12.13], [-3.14, 13.4, 14.19], [1.6, 7.19, 14.28], [-3.22, 10.78, 14.28], [-3.56, 2.77, 14.38], [-1.96, 9.96, 16.43], [-2.15, 7.19, 16.52], [0.53, 10.78, 16.52], [-4.74, 6.22, 16.62], [1.68, 9.81, 18.67], [-3.22, 10.78, 18.77], [1.6, 7.19, 18.77], [-8.39, 6.36, 18.86], [-4.58, 6.29, 20.84], [0.6, 10.69, 21.09], [-2.12, 7.17, 21.01], [-2.03, 9.79, 21.09], [-3.18, 13.39, 23.17], [1.62, 7.1, 23.28], [-3.28, 10.77, 23.16], [-3.58, 2.69, 23.49], [-2.11, 10.01, 25.4], [-2.19, 7.13, 25.62], [-4.9, 3.69, 25.56], [-4.83, 6.3, 25.31], [-3.19, 4.82, 37.8], [-0.6, 6.62, 37.81], [-0.68, 4.82, 35.31], [-3.1, 6.61, 35.39], [-3.18, 4.82, 32.89], [-0.59, 6.61, 32.89], [-0.56, 4.71, 30.4], [-2.91, 6.63, 30.43], [-3.75, 5.54, 27.71], [-0.84, 6.29, 27.98], [-8.01, 8.41, 37.8], [-5.42, 10.21, 37.81], [-5.51, 8.41, 35.31], [1.73, 3.02, 35.39], [-8.01, 8.41, 32.89], [-5.42, 10.21, 32.89], [-5.39, 8.29, 30.34], [1.85, 2.98, 30.44], [0.91, 1.87, 27.81], [-5.76, 9.8, 27.89], [-3.01, 8.41, 37.8], [-0.42, 10.21, 37.81], [-0.51, 8.41, 35.31], [-2.92, 10.21, 35.39], [-3.0, 8.41, 32.89], [-0.42, 10.21, 32.89], [-0.38, 8.3, 30.38], [-2.74, 10.22, 30.5], [-2.91, 8.57, 27.89], [0.15, 10.1, 28.22], [1.81, 4.82, 37.8], [4.4, 6.62, 37.81], [-5.33, 12.01, 35.31], [1.9, 6.61, 35.39], [1.82, 4.82, 32.89], [4.41, 6.61, 32.89], [-5.26, 11.76, 30.35], [2.03, 6.58, 30.53], [1.83, 4.92, 28.02], [4.64, 6.64, 28.36], [-2.83, 12.01, 37.8], [-5.6, 6.62, 37.81], [-5.68, 4.82, 35.31], [-8.1, 6.61, 35.39], [-2.83, 12.01, 32.89], [-5.59, 6.61, 32.89], [-5.64, 5.05, 30.25], [-8.15, 6.6, 30.64], [-3.21, 11.55, 27.47], [-6.75, 6.8, 27.66], [1.99, 8.41, 37.8], [-0.78, 3.02, 37.81], [-0.86, 1.23, 35.31], [-3.28, 3.02, 35.39], [2.0, 8.41, 32.89], [-0.77, 3.02, 32.89], [-0.82, 1.49, 30.41], [-3.27, 3.11, 30.66], [1.79, 7.8, 27.61], [-1.8, 3.19, 27.84]], "relaxed_positions_A": [[0.2, 2.84, 6.99], [-0.34, 0.5, 8.26], [2.14, 3.8, 8.25], [2.62, 6.29, 7.64], [-5.67, 9.89, 9.73], [-0.66, 3.46, 9.54], [-5.91, 7.27, 9.82], [-0.85, 6.29, 9.96], [2.86, 6.36, 11.95], [-6.97, 10.78, 12.04], [0.0, 0.0, 12.04], [0.08, 2.62, 12.13], [-0.99, 6.22, 14.19], [-5.9, 7.19, 14.28], [-1.07, 3.59, 14.28], [-5.71, 9.96, 14.38], [0.19, 2.77, 16.43], [0.0, 0.0, 16.52], [-6.97, 10.78, 16.52], [2.76, 6.22, 16.62], [-5.82, 9.81, 18.67], [-1.07, 3.59, 18.77], [-5.9, 7.19, 18.77], [-0.89, 6.36, 18.86], [2.85, 6.36, 20.91], [2.59, 3.6, 20.96], [5.34, 7.18, 21.02], [0.01, 2.62, 21.1], [-1.01, 6.2, 23.22], [-5.98, 7.23, 22.99], [-1.14, 3.57, 23.27], [-5.74, 9.96, 23.26], [0.36, 2.68, 25.25], [-9.28, 6.96, 25.8], [-6.8, 10.79, 25.53], [2.83, 6.23, 25.59], [-1.94, 10.03, 6.99], [-2.49, 7.69, 8.26], [-0.0, 10.99, 8.25], [-4.88, 6.29, 7.64], [-3.52, 2.7, 9.73], [-2.8, 10.65, 9.54], [1.59, 7.27, 9.82], [-8.35, 6.29, 9.96], [-4.64, 6.36, 11.95], [0.53, 10.78, 12.04], [-2.15, 7.19, 12.04], [-2.07, 9.81, 12.13], [-3.14, 13.4, 14.19], [1.6, 7.19, 14.28], [-3.22, 10.78, 14.28], [-3.56, 2.77, 14.38], [-1.96, 9.96, 16.43], [-2.15, 7.19, 16.52], [0.53, 10.78, 16.52], [-4.74, 6.22, 16.62], [1.68, 9.81, 18.67], [-3.22, 10.78, 18.77], [1.6, 7.19, 18.77], [-8.39, 6.36, 18.86], [-4.59, 6.28, 20.85], [0.61, 10.69, 21.12], [-2.12, 7.17, 21.03], [-2.02, 9.79, 21.07], [-3.17, 13.38, 23.18], [1.6, 7.11, 23.26], [-3.28, 10.75, 23.16], [-3.6, 2.7, 23.51], [-2.09, 10.01, 25.38], [-2.16, 7.13, 25.63], [-4.89, 3.69, 25.63], [-4.82, 6.3, 25.35], [-3.2, 4.82, 37.85], [-0.61, 6.62, 37.86], [-0.69, 4.82, 35.36], [-3.11, 6.61, 35.44], [-3.19, 4.82, 32.94], [-0.6, 6.61, 32.94], [-0.58, 4.73, 30.43], [-2.95, 6.65, 30.41], [-3.74, 5.56, 27.76], [-0.79, 6.33, 28.0], [-8.02, 8.41, 37.85], [-5.43, 10.21, 37.86], [-5.52, 8.41, 35.36], [1.71, 3.02, 35.44], [-8.02, 8.41, 32.94], [-5.43, 10.21, 32.94], [-5.39, 8.31, 30.39], [1.85, 3.05, 30.39], [0.91, 1.88, 27.81], [-5.73, 9.75, 27.9], [-3.02, 8.41, 37.85], [-0.43, 10.21, 37.86], [-0.52, 8.41, 35.36], [-2.93, 10.21, 35.44], [-3.02, 8.41, 32.94], [-0.43, 10.21, 32.94], [-0.36, 8.23, 30.41], [-2.69, 10.19, 30.53], [-2.92, 8.56, 27.92], [0.08, 10.12, 28.3], [1.8, 4.82, 37.85], [4.39, 6.62, 37.86], [-5.34, 12.01, 35.36], [1.89, 6.61, 35.44], [1.81, 4.82, 32.94], [4.4, 6.61, 32.94], [-5.21, 11.67, 30.36], [2.09, 6.54, 30.51], [1.83, 4.92, 27.98], [4.61, 6.64, 28.44], [-2.84, 12.01, 37.85], [-5.61, 6.62, 37.86], [-5.69, 4.82, 35.36], [-8.11, 6.61, 35.44], [-2.84, 12.0, 32.94], [-5.6, 6.61, 32.94], [-5.64, 5.12, 30.26], [-8.17, 6.62, 30.67], [-3.24, 11.55, 27.48], [-6.8, 6.79, 27.66], [1.98, 8.41, 37.85], [-0.79, 3.02, 37.86], [-0.87, 1.23, 35.36], [-3.29, 3.02, 35.44], [1.99, 8.41, 32.94], [-0.78, 3.02, 32.94], [-0.81, 1.57, 30.4], [-3.29, 3.17, 30.63], [1.79, 7.86, 27.6], [-1.78, 3.26, 27.87]], "largest_force_eV_per_A": 0.024}, "notes_on_the_results": {"warnings": ["The joined cell has rearranged, moving an atom of Pb in LiPb by 1.3 Å, and another search could end elsewhere."]}, "run_times": ["structure search with the learned potential PET-MAD and D3 (132 atoms): 245 s on 16 vCPUs (AMD EPYC).", "r²SCAN+rVV10 potentials and edges of a bulk crystal in our DFT code (8 atoms): 5 s on 16 vCPUs (AMD EPYC).", "HSE06 band edges of a bulk crystal in our DFT code (8 atoms): 17 s on 16 vCPUs (AMD EPYC).", "r²SCAN+rVV10 relaxation of a slab in our DFT code, 3 runs (60 to 132 atoms): 30 to 252 s each on 16 vCPUs (AMD EPYC).", "r²SCAN+rVV10 single point of a slab in our DFT code, 3 runs (60 to 132 atoms): 44 to 510 s each on 16 vCPUs (AMD EPYC, Intel Xeon)."]}